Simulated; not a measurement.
{"property": "local vibrational modes of a defect", "host": "α-quartz SiO₂", "formula": "SiO2", "defect": "C on a site of O paired with an interstitial F", "symbol": "C_O–F_i", "charge": "+1", "space_group_of_the_host": "P3_221", "series": ["Local modes of C on a site of O paired with another defect, in α-quartz SiO₂", "Local modes of C_O–F_i in α-quartz SiO₂, by charge", "Local modes of C_O–F_i(+1) across hosts"], "method": "Every value is calculated by DFT, and not measured, in the plane-wave PAW program VASP 6.6.1, and is in the meta-GGA r²SCAN unless it's under another method's name. The cell has 72 sites, on the lattice of r²SCAN in our DFT code, with one mean-value k-point, a cutoff of 500 eV and the PAW files C_GW_new, F_GW_new, O_GW_new and Si. Its charge has a uniform background, and its forces no correction for that. Each run began with a rough one in PBEsol, from neutral atoms, whose mismatch in charge can set off a BRMIX warning there. The form and spin that it starts from were the lowest at this charge in HSE06, in a search of many sites, shapes and spins in our DFT code, on an earlier build, in which this charge is stable for some Fermi levels. That leaves out states whose carrier spreads into the host's bands. Such a search misses a lower form in about 4% of cases. r²SCAN relaxed that start, and moved each light atom (C#2 and F#1) by ±0.02 Å along three axes. The other force constants began as the perfect supercell's in r²SCAN, with guessed springs for new bonds. Those that a local mode needs were then calculated, by further moves along it, until at least 95% of it lay along calculated moves. That analysis is by our own code. To compare methods, the screened hybrid HSE06 and the GGAs PBEsol and RPBE were each set to relax the defect in that cell, and to move it there along the highest of those modes, up to three (only the highest of a degenerate set), allowing for a small change in their shape. All keep that one lattice. Each method's own would change its values. There is no dispersion term, spin–orbit coupling, temperature or zero-point expansion of the lattice.", "lab_check": "For modes of heavier atoms, r²SCAN passed a check against 45 measured lines in semiconductors, with none in an oxide. It found no mode for one. Its harmonic values of the rest were 2.0% off on average and 9% at worst, and its changes between defects in one host were 8% off, with the right sign in 269 of the 270 that were over 3%. HSE06 was about 2% off, and PBEsol and RPBE 3 to 4% too low. Over both H and heavier atoms, 45 isotope shifts were 4.6% off. Most of the measured lines were read in abstracts, reviews and tables, and no mode in a gap of the host's bands was among them.", "known_error": "In 95 defects in oxides, nitrides and other crystals with wide gaps, a cell of about twice this size changed local modes by 0.5% on average and 2.6% at most, but for one that relaxed otherwise. A 2×2×2 k-mesh changed those of about 120 defects by 0.2% on average and 3% at most. Harder PAW files at 950 eV changed 115 defects' modes by 0.5% on average and 7% at most. Moving every atom changed three defects' by at most 0.2%. A mode near a band's edge can count as local in one cell and not in another, and one can be missed if it's weakly localised, above all in a gap, or if it lies mostly on a displaced neighbour. Under 1,000 cm⁻¹ HSE06's values, which come from its forces, are now and then rough. ", "definitions": "A local mode here lies outside the perfect crystal's phonon bands (over 1% above their top, or in a gap and 2.5% clear of them), and has at least 30% of its kinetic energy on the light atoms and their neighbours. The defect's other atoms may have modes of their own, which are given apart, and only where they were calculated and lie over 2% above the bands. The point group is that of the atoms within about 3 Å of the defect, to 0.05 Å. Modes that it makes degenerate are given as one, at their mean, since the cell's shape and its k-points can split them, and can lower the point group too. Wavenumbers are harmonic unless they're called anharmonic, and are for each element's commonest isotope. Whether a mode shows in infrared absorption or Raman scattering isn't calculated. A light atom's force constants and own wavenumbers are with every other atom held, along its three principal axes, and aren't lines of a spectrum. Its quartiles are those of the wavenumbers among which its kinetic energy along that axis is shared once all atoms move. Inside the host's bands these are rough, since they rest mostly on the perfect crystal's force constants, and are no sharp lines. A small v is a vacancy.", "notes": ["In its shape's description a list of an atom's neighbours stops at twelve, so more can lie within its range of lengths."], "structure_in_r²SCAN": {"shape": "One F lies between the sites, with 1 C at 1.28 Å, 7 O at 2.46 to 3.06 Å and 4 Si at 2.61 to 2.96 Å. One C lies on a 2-fold site of O, with 1 F at 1.28 Å and 2 Si at 1.90 to 1.91 Å. Those two atoms are 1.28 Å apart.", "point_group": "C1", "atoms_Å": {"F#1": "0.000 0.000 0.000", "C#2": "1.224 0.253 0.277", "Si#3": "2.401 -0.971 -0.586", "Si#4": "1.265 1.693 1.526"}, "largest_force_left_eV/Å": 0.005}, "electrons_in_r²SCAN": {"net_spin_μB": 0, "least_gap_within_one_spin_at_the_k_point_eV": 2.03, "energies_of_other_net_spins_above_it_unrelaxed_eV": {"2 μB": 1.45}}, "top_of_the_host's_phonon_bands_in_r²SCAN": "1226 cm⁻¹, from the force constants of a perfect cell of 144 sites. Those lack the long-range field of the longest longitudinal optical waves, which may lie higher, or in a gap. Without that field a gap among the optical bands can also close, and a mode in it then isn't listed.", "local_modes": [{"r²SCAN_wavenumber_cm⁻¹": 1346, "degeneracy": 1, "lies": "10% above the host's phonon bands", "motion": "It mainly stretches F#1–C#2.", "shares_of_its_kinetic_energy": {"C#2": 0.61, "F#1": 0.37}, "moves_for_a_longest_of_1": {"F#1": "-0.59 -0.12 -0.13", "C#2": "0.96 0.17 0.21"}, "changes_of_bonds_with_those_moves": {"F#1–C#2": 1.62, "C#2–Si#3": -0.42, "C#2–Si#4": -0.31}, "direction_of_C#2's_move": "78° from the c axis", "isotopes_in_r²SCAN": [{"change": "¹³C in place of ¹²C at C#2", "wavenumber_cm⁻¹": 1315, "shift_cm⁻¹": -31.7}], "by_method_cm⁻¹": {"r²SCAN": 1346, "HSE06": 1434, "PBEsol": 1329, "RPBE": 1298}, "methods'_range_as_%_of_their_mean": 10.1}, {"r²SCAN_wavenumber_cm⁻¹": 958, "degeneracy": 1, "lies": "in the gap between the host's phonon bands, from 861 to 1062 cm⁻¹", "motion": "C#2 moves to and fro between Si#3 and Si#4, lengthening one distance as it shortens the other: an asymmetric stretch.", "shares_of_its_kinetic_energy": {"C#2": 0.79, "Si#3": 0.1, "Si#4": 0.07}, "moves_for_a_longest_of_1": {"F#1": "-0.02 0.07 0.06", "C#2": "0.27 -0.75 -0.61", "Si#3": "-0.05 0.17 0.14", "Si#4": "-0.05 0.14 0.13"}, "changes_of_bonds_with_those_moves": {"C#2–Si#3": -1.13, "C#2–Si#4": 1.14}, "direction_of_C#2's_move": "53° from the c axis", "isotopes_in_r²SCAN": [{"change": "¹³C in place of ¹²C at C#2", "wavenumber_cm⁻¹": 929, "shift_cm⁻¹": -29.5}], "by_method_cm⁻¹": {"r²SCAN": 958, "HSE06": 962, "PBEsol": 945, "RPBE": 947}, "methods'_range_as_%_of_their_mean": 1.8}], "light_atoms_in_r²SCAN": [{"atom": "C#2", "neighbours_Å": {"F#1": 1.28, "Si#3": 1.904, "Si#4": 1.907}, "principal_axes": [{"axis": "-0.97 -0.16 -0.21", "force_constant_eV/Å²": 51.5, "own_wavenumber_cm⁻¹": 1080, "quartiles_cm⁻¹": [380, 1350, 1350]}, {"axis": "-0.25 0.75 0.61", "force_constant_eV/Å²": 34.3, "own_wavenumber_cm⁻¹": 881, "quartiles_cm⁻¹": [960, 960, 960]}, {"axis": "-0.06 -0.64 0.76", "force_constant_eV/Å²": 11.0, "own_wavenumber_cm⁻¹": 499, "quartiles_cm⁻¹": [490, 520, 530]}]}, {"atom": "F#1", "neighbours_Å": {"C#2": 1.28}, "principal_axes": [{"axis": "-0.95 -0.20 -0.22", "force_constant_eV/Å²": 53.2, "own_wavenumber_cm⁻¹": 873, "quartiles_cm⁻¹": [350, 410, 1350]}, {"axis": "-0.30 0.75 0.60", "force_constant_eV/Å²": 5.9, "own_wavenumber_cm⁻¹": 291, "quartiles_cm⁻¹": [180, 270, 320]}, {"axis": "-0.04 -0.63 0.77", "force_constant_eV/Å²": 2.37, "own_wavenumber_cm⁻¹": 184, "quartiles_cm⁻¹": [120, 150, 200]}]}], "bonds_by_method_Å": {"F#1–C#2": {"r²SCAN": 1.28, "HSE06": 1.264, "PBEsol": 1.283, "RPBE": 1.293}}, "host_crystal": {"primitive_cell_Å": ["4.9192 0.0000 0.0000", "-2.4596 4.2602 0.0000", "0.0000 0.0000 5.4160"], "supercell_matrices": {"72 sites": [[-1, -2, -1], [1, 2, -1], [2, 0, -1]]}}, "run_times": ["r²SCAN relaxation, force constants and local modes, in VASP, in the small cell (73 atoms): 1,813 s on 16 vCPUs (Intel Xeon).", "HSE06 relaxation and displacements, in VASP, in the small cell (73 atoms): 2,523 s on 16 vCPUs (Intel Xeon).", "PBEsol relaxation and displacements, in VASP, in the small cell (73 atoms): 201 s on 16 vCPUs (AMD EPYC).", "RPBE relaxation and displacements, in VASP, in the small cell (73 atoms): 492 s on 16 vCPUs (AMD EPYC).", "r²SCAN single point at another spin, in VASP, in the small cell (73 atoms): 152 s on 16 vCPUs (AMD EPYC)."]}